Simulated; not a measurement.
{"series": "Mg as a solute at steps", "what_changes": "the surface and its step", "about": "These values are gathered from the members' own records, and the series may have further members that aren't given here. A pair of members is compared in the methods that have both. The methods disagree on it if two put it in opposite orders, each by more than any stated margin, and it's otherwise too close to tell if one is within that margin. Signs are counted likewise. A percentage is null where the mean size is within the margin. Agreement between methods doesn't show that they're right.", "quantities": [{"quantity": "the binding to the step, in eV", "methods_and_checks": [{"for": ["the A step (close-packed, with a square microfacet) on Cu(111)", "the B step (close-packed, with a triangular microfacet) on Cu(111)", "the step along [1-11] on Mo(110)"], "about": "Single points in VASP on PBEsol's structures, each stretched to the method's own bulk lattice, at 0 K and with no reconstruction. The method missed our check of whether guests gather at steps: r²SCAN+rVV10 matched 27 of 29 observations on our usual k-mesh, but so does always guessing steps. The cell's size is the largest numerical error that we found. In PBEsol tests of guests on Cu, Mo and Ru, terraces about 1.5 times as wide moved the binding by 0.01 to 0.12 eV, which is 5 to 40% of those over 0.1 eV."}, {"for": ["the step along [011] on Cu(100)"], "about": "Single points in VASP on PBEsol's structures, each stretched to the method's own bulk lattice, at 0 K and with no reconstruction. The k-mesh is about 1.4 times as dense each way as our usual one. The method missed our check of whether guests gather at steps: r²SCAN+rVV10 matched 27 of 29 observations on our usual k-mesh, but so does always guessing steps. The cell's size is the largest numerical error that we found. In PBEsol tests of guests on Cu, Mo and Ru, terraces about 1.5 times as wide moved the binding by 0.01 to 0.12 eV, which is 5 to 40% of those over 0.1 eV."}], "members": [{"member": "the A step (close-packed, with a square microfacet) on Cu(111)", "r²SCAN+rVV10": 0.21, "PBEsol": 0.21}, {"member": "the B step (close-packed, with a triangular microfacet) on Cu(111)"}, {"member": "the step along [011] on Cu(100)", "r²SCAN+rVV10": 0.0, "PBEsol": -0.01, "RPBE": -0.05}, {"member": "the step along [1-11] on Mo(110)", "r²SCAN+rVV10": 0.49, "PBEsol": 0.49, "RPBE": 0.36}]}, {"quantity": "the energy in the edge, relative to that in the terrace, in eV", "methods_and_checks": [{"for": ["the A step (close-packed, with a square microfacet) on Cu(111)", "the B step (close-packed, with a triangular microfacet) on Cu(111)", "the step along [1-11] on Mo(110)"], "about": "Single points in VASP on PBEsol's structures, each stretched to the method's own bulk lattice, at 0 K and with no reconstruction. The method missed our check of whether guests gather at steps: r²SCAN+rVV10 matched 27 of 29 observations on our usual k-mesh, but so does always guessing steps. The cell's size is the largest numerical error that we found. In PBEsol tests of guests on Cu, Mo and Ru, terraces about 1.5 times as wide moved the binding by 0.01 to 0.12 eV, which is 5 to 40% of those over 0.1 eV."}, {"for": ["the step along [011] on Cu(100)"], "about": "Single points in VASP on PBEsol's structures, each stretched to the method's own bulk lattice, at 0 K and with no reconstruction. The k-mesh is about 1.4 times as dense each way as our usual one. The method missed our check of whether guests gather at steps: r²SCAN+rVV10 matched 27 of 29 observations on our usual k-mesh, but so does always guessing steps. The cell's size is the largest numerical error that we found. In PBEsol tests of guests on Cu, Mo and Ru, terraces about 1.5 times as wide moved the binding by 0.01 to 0.12 eV, which is 5 to 40% of those over 0.1 eV."}], "members": [{"member": "the A step (close-packed, with a square microfacet) on Cu(111)", "r²SCAN+rVV10": -0.21, "PBEsol": -0.21}, {"member": "the B step (close-packed, with a triangular microfacet) on Cu(111)"}, {"member": "the step along [011] on Cu(100)", "r²SCAN+rVV10": 0.0, "PBEsol": 0.01, "RPBE": 0.05}, {"member": "the step along [1-11] on Mo(110)", "r²SCAN+rVV10": -0.27, "PBEsol": -0.27, "RPBE": -0.19}]}, {"quantity": "the energy in the foot, relative to that in the terrace, in eV", "methods_and_checks": [{"for": ["the A step (close-packed, with a square microfacet) on Cu(111)", "the B step (close-packed, with a triangular microfacet) on Cu(111)", "the step along [1-11] on Mo(110)"], "about": "Single points in VASP on PBEsol's structures, each stretched to the method's own bulk lattice, at 0 K and with no reconstruction. The method missed our check of whether guests gather at steps: r²SCAN+rVV10 matched 27 of 29 observations on our usual k-mesh, but so does always guessing steps. The cell's size is the largest numerical error that we found. In PBEsol tests of guests on Cu, Mo and Ru, terraces about 1.5 times as wide moved the binding by 0.01 to 0.12 eV, which is 5 to 40% of those over 0.1 eV."}, {"for": ["the step along [011] on Cu(100)"], "about": "Single points in VASP on PBEsol's structures, each stretched to the method's own bulk lattice, at 0 K and with no reconstruction. The k-mesh is about 1.4 times as dense each way as our usual one. The method missed our check of whether guests gather at steps: r²SCAN+rVV10 matched 27 of 29 observations on our usual k-mesh, but so does always guessing steps. The cell's size is the largest numerical error that we found. In PBEsol tests of guests on Cu, Mo and Ru, terraces about 1.5 times as wide moved the binding by 0.01 to 0.12 eV, which is 5 to 40% of those over 0.1 eV."}], "members": [{"member": "the A step (close-packed, with a square microfacet) on Cu(111)", "PBEsol": 0.13}, {"member": "the B step (close-packed, with a triangular microfacet) on Cu(111)", "r²SCAN+rVV10": 0.51, "PBEsol": 0.47, "RPBE": 0.26}, {"member": "the step along [011] on Cu(100)", "r²SCAN+rVV10": 0.33, "PBEsol": 0.31}, {"member": "the step along [1-11] on Mo(110)", "r²SCAN+rVV10": 0.97, "PBEsol": 0.96, "RPBE": 0.86}]}, {"quantity": "the energy added against the step, relative to that in the terrace, in eV", "methods_and_checks": [{"for": ["the A step (close-packed, with a square microfacet) on Cu(111)", "the B step (close-packed, with a triangular microfacet) on Cu(111)", "the step along [1-11] on Mo(110)"], "about": "Single points in VASP on PBEsol's structures, each stretched to the method's own bulk lattice, at 0 K and with no reconstruction. The method missed our check of whether guests gather at steps: r²SCAN+rVV10 matched 27 of 29 observations on our usual k-mesh, but so does always guessing steps. The cell's size is the largest numerical error that we found. In PBEsol tests of guests on Cu, Mo and Ru, terraces about 1.5 times as wide moved the binding by 0.01 to 0.12 eV, which is 5 to 40% of those over 0.1 eV."}, {"for": ["the step along [011] on Cu(100)"], "about": "Single points in VASP on PBEsol's structures, each stretched to the method's own bulk lattice, at 0 K and with no reconstruction. The k-mesh is about 1.4 times as dense each way as our usual one. The method missed our check of whether guests gather at steps: r²SCAN+rVV10 matched 27 of 29 observations on our usual k-mesh, but so does always guessing steps. The cell's size is the largest numerical error that we found. In PBEsol tests of guests on Cu, Mo and Ru, terraces about 1.5 times as wide moved the binding by 0.01 to 0.12 eV, which is 5 to 40% of those over 0.1 eV."}], "members": [{"member": "the A step (close-packed, with a square microfacet) on Cu(111)"}, {"member": "the B step (close-packed, with a triangular microfacet) on Cu(111)"}, {"member": "the step along [011] on Cu(100)", "r²SCAN+rVV10": 0.05}, {"member": "the step along [1-11] on Mo(110)", "r²SCAN+rVV10": -0.49, "PBEsol": -0.49, "RPBE": -0.36}]}, {"quantity": "the energy added on the terrace, relative to that in the terrace, in eV", "methods_and_checks": [{"for": ["the A step (close-packed, with a square microfacet) on Cu(111)", "the B step (close-packed, with a triangular microfacet) on Cu(111)", "the step along [1-11] on Mo(110)"], "about": "Single points in VASP on PBEsol's structures, each stretched to the method's own bulk lattice, at 0 K and with no reconstruction. The method missed our check of whether guests gather at steps: r²SCAN+rVV10 matched 27 of 29 observations on our usual k-mesh, but so does always guessing steps. The cell's size is the largest numerical error that we found. In PBEsol tests of guests on Cu, Mo and Ru, terraces about 1.5 times as wide moved the binding by 0.01 to 0.12 eV, which is 5 to 40% of those over 0.1 eV."}, {"for": ["the step along [011] on Cu(100)"], "about": "Single points in VASP on PBEsol's structures, each stretched to the method's own bulk lattice, at 0 K and with no reconstruction. The k-mesh is about 1.4 times as dense each way as our usual one. The method missed our check of whether guests gather at steps: r²SCAN+rVV10 matched 27 of 29 observations on our usual k-mesh, but so does always guessing steps. The cell's size is the largest numerical error that we found. In PBEsol tests of guests on Cu, Mo and Ru, terraces about 1.5 times as wide moved the binding by 0.01 to 0.12 eV, which is 5 to 40% of those over 0.1 eV."}], "members": [{"member": "the A step (close-packed, with a square microfacet) on Cu(111)", "r²SCAN+rVV10": 0.37, "PBEsol": 0.4, "RPBE": 0.48}, {"member": "the B step (close-packed, with a triangular microfacet) on Cu(111)", "r²SCAN+rVV10": 0.38, "PBEsol": 0.42, "RPBE": 0.49}, {"member": "the step along [011] on Cu(100)", "r²SCAN+rVV10": 0.6, "PBEsol": 0.62, "RPBE": 0.65}, {"member": "the step along [1-11] on Mo(110)"}]}]}